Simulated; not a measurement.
{"solid": "RuB", "about": "A crystal that was tested as a rival to conductors in their atomic layer deposition. It may be unstable, or no solid at these temperatures. It was relaxed from a database's structure, with no shaking. At least one start is another compound's, with an element replaced. No other forms were searched, so this needn't be the lowest or the usual one.", "method": "Plane-wave PAW DFT, with no Hubbard U or spin–orbit coupling. rev-vdW-DF2 made the structures, and the other functionals are single points on those. Each energy had a search for lower electronic states, and is extrapolated to no smearing. optB88-vdW is close kin to rev-vdW-DF2, so their agreement shows little, and RPBE has no dispersion, which leaves layered and molecular crystals strained or unbound. Every functional's thermal terms come from rev-vdW-DF2's harmonic phonons (by phonopy), at a fixed volume, with no electronic, magnetic or configurational entropy. Melting, sublimation and other changes of phase are ignored.", "lab_check": "This sort of solid hasn't been checked against measurements here.", "formation_in_eV_an_atom": {"from": "solid Ru and α-boron", "static_energy": {"rev-vdW-DF2": -0.321, "r²SCAN+rVV10": -0.356, "optB88-vdW": -0.292, "RPBE": -0.327}, "agreement_on_that": "The methods agree on the sign, and range over 0.06 eV an atom, or 20% of their mean.", "enthalpy_at_298_K": {"rev-vdW-DF2": -0.332, "r²SCAN+rVV10": -0.367, "optB88-vdW": -0.303, "RPBE": -0.338}, "free_energy_at_200_°C": {"rev-vdW-DF2": -0.33, "r²SCAN+rVV10": -0.365, "optB88-vdW": -0.301, "RPBE": -0.335}, "free_energy_at_300_°C": {"rev-vdW-DF2": -0.33, "r²SCAN+rVV10": -0.365, "optB88-vdW": -0.301, "RPBE": -0.335}, "free_energy_at_400_°C": {"rev-vdW-DF2": -0.33, "r²SCAN+rVV10": -0.365, "optB88-vdW": -0.301, "RPBE": -0.336}}, "in_rev-vdW-DF2": {"space_group": "P-6m2 (187)", "volume_in_Å³_an_atom": 10.11, "shortest_distances_in_Å": {"B–B": 2.854, "B–Ru": 2.182, "Ru–Ru": 2.854}, "structure": {"cell": {"a_Å": 2.86, "b_Å": 2.86, "c_Å": 2.854, "alpha": 90.0, "beta": 90.0, "gamma": 120.0}, "fractional_positions": "B 0.0000 0.0000 0.5000; Ru 0.3333 0.6667 0.0000"}, "phonons": {"atoms_in_the_supercell": 40, "highest_in_cm⁻¹_with_no_LO–TO_splitting": 700, "zero_point_energy_in_eV_an_atom": 0.072, "entropy_at_298_K_in_J/K_a_mole_of_formula_units": 32.2}}, "run_times": ["rev-vdW-DF2 relaxation of a crystal (2 atoms): 5 s on 16 vCPUs (AMD EPYC).", "rev-vdW-DF2 single point, with a search for lower electronic states (2 atoms): 7 s on 16 vCPUs (AMD EPYC).", "r²SCAN+rVV10 single point, with a search for lower electronic states (2 atoms): 14 s on 16 vCPUs (AMD EPYC).", "optB88-vdW single point, with a search for lower electronic states (2 atoms): 8 s on 16 vCPUs (AMD EPYC).", "RPBE single point, with a search for lower electronic states (2 atoms): 5 s on 16 vCPUs (AMD EPYC).", "rev-vdW-DF2 forces for phonopy's finite displacements, in the DFT code (40 atoms): 65 s on 16 vCPUs (AMD EPYC)."]}